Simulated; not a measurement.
{"series": "Adsorption of ZrCl4 on H-ended Ge", "what_changes": "the face", "about": "These values are gathered from the members' own records, and the series may have further members that aren't given here. A pair of members is compared in the methods that have both. The methods disagree on it if two put it in opposite orders, each by more than any stated margin, and it's otherwise too close to tell if one is within that margin. Signs are counted likewise. A percentage is null where the mean size is within the margin. Agreement between methods doesn't show that they're right.", "quantities": [{"quantity": "adsorption energy, in eV", "methods_and_checks": ["Plane-wave PAW DFT, with one adsorbate in a periodic slab's cell. A learned potential proposed the poses, r²SCAN+rVV10 relaxed the best, and the other functionals took its lowest structure, which they relaxed again on metals and left as it was elsewhere, so another form may be lower in them. Each value is for the lowest structure found in which the adsorbate stays whole, counted from the clean slab and the free adsorbate, and is negative for binding. A member that reacted in every start, or in effect in its lowest structure, is missing. Reactions weren't searched for and no barrier was calculated, so a member with no remark on a lower product may be only metastable too. Members can also differ in their cell, as each one's coverage shows, and unlike surfaces in their slab's thickness and in how fully they're ended."], "members": [{"member": "Ge(100)-(2×1), with one H on each dimer atom", "note": "0.8 per nm²; Zr bonded to the surface's H at 2.35 Å; its class is unchecked against measurements", "r²SCAN+rVV10": -0.57, "rev-vdW-DF2": -0.48, "RPBE-D3": -0.56, "HSE06-D3": -0.82, "ωB97M-V": -0.7}, {"member": "Ge(110), with one H on each top Ge atom", "note": "0.7 per nm²; no bond to the surface; its class is unchecked against measurements", "r²SCAN+rVV10": -0.41, "rev-vdW-DF2": -0.36, "RPBE-D3": -0.44, "HSE06-D3": -0.58, "ωB97M-V": -0.47}, {"member": "Ge(111), with one H on each top Ge atom", "note": "0.8 per nm²; Zr partly bonded to the surface's H at 2.38 Å; its class is unchecked against measurements", "r²SCAN+rVV10": -0.43, "rev-vdW-DF2": -0.39, "RPBE-D3": -0.45, "HSE06-D3": -0.66, "ωB97M-V": -0.5}], "agreement": {"margin": 0.05, "all methods": {"on_each_member's_sign": {"agree": 3, "disagree": 0}, "on_each_pair's_order": {"agree": 2, "disagree": 0, "too_close_to_tell": 1}}, "rev-vdW-DF2 against r²SCAN+rVV10": {"on_each_member's_sign": {"agree": 3, "disagree": 0}, "on_each_pair's_order": {"agree": 2, "disagree": 0, "too_close_to_tell": 1}, "mean_difference": 0.06, "mean_absolute_difference_as_percent_of_the_mean_size": 12.8, "mean_absolute_difference_in_changes_between_members_as_percent_of_their_mean_size": 31.2}, "RPBE-D3 against r²SCAN+rVV10": {"on_each_member's_sign": {"agree": 3, "disagree": 0}, "on_each_pair's_order": {"agree": 2, "disagree": 0, "too_close_to_tell": 1}, "mean_difference": -0.0133, "mean_absolute_difference_as_percent_of_the_mean_size": 4.3, "mean_absolute_difference_in_changes_between_members_as_percent_of_their_mean_size": 25.0}, "HSE06-D3 against r²SCAN+rVV10": {"on_each_member's_sign": {"agree": 3, "disagree": 0}, "on_each_pair's_order": {"agree": 2, "disagree": 0, "too_close_to_tell": 1}, "mean_difference": -0.217, "mean_absolute_difference_as_percent_of_the_mean_size": 46.1, "mean_absolute_difference_in_changes_between_members_as_percent_of_their_mean_size": 50.0}, "ωB97M-V against r²SCAN+rVV10": {"on_each_member's_sign": {"agree": 3, "disagree": 0}, "on_each_pair's_order": {"agree": 2, "disagree": 0, "too_close_to_tell": 1}, "mean_difference": -0.0867, "mean_absolute_difference_as_percent_of_the_mean_size": 18.4, "mean_absolute_difference_in_changes_between_members_as_percent_of_their_mean_size": 43.8}}}]}